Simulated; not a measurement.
{"step": "CH2C* → CHC* + H*", "face": "NiSi₂(111)", "method": "r²SCAN+rVV10 single points in two plane-wave PAW programs, our DFT code and VASP 6.6.1 (at 600 eV, mostly on its GW or hard potentials, with real-space projectors and from a rough start in RPBE), on a saddle and the minima on its two sides, as rev-vdW-DF2 made them from a learned potential's path. They share the slab of 108 atoms, the k-mesh and the smearing. Both values are without spin, so that they can be compared. rev-vdW-DF2 found no moment at the saddle, though r²SCAN may have a lower, magnetic state. The minima needn't be the lowest states of the reactants and products, and a star marks what is adsorbed. This tests the programs, and says nothing of the functional's own error.", "bonded": {"before": "C to 1 Ni and 1 Si", "top": "C to 1 Si; H to 1 Si", "after": "C to 1 Si; H to 1 Si"}, "top_above_the_minimum_before_it_eV": {"our DFT code": 1.04, "VASP": 1.039, "difference": "0.001 eV, 0.1% of their mean size"}, "top_above_the_minimum_after_it_eV": {"our DFT code": 0.825, "VASP": 0.826, "difference": "0.001 eV, 0.1% of their mean size"}, "run_times": ["r²SCAN+rVV10 single point on a slab in our DFT code, with a search for lower electronic states, 3 runs (112 atoms): 169 to 267 s each on 16 vCPUs (AMD EPYC)."]}